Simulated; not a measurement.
{"formula": "CaLa2O4", "space_group": "Pnma", "property": "lattice thermal conductivity", "of": {"temperature_K": 300}, "method": {"name": "harmonic phonons by finite displacements in r²SCAN", "program": "Our DFT code for the forces and phonopy 4.13 for the interpolation, with our own scripts for the force constants and sums", "known_error": "In our tests of r²SCAN, 11 of 136 crystals with a measured structure had an imaginary mode, and in 7 crystals whose lowest mode was at 20i to 73i cm⁻¹, VASP's lay within 9 cm⁻¹ of it."}, "notes": ["The remaining notes are on the crystal's structure and ground state.", "The gap in r²SCAN is typically 20 to 30% too narrow, by our tests."], "caution": "Some of these results are doubtful; see the notes after them.", "values": {"conductivity_W_per_m_K": null}, "structure": {"cell": {"a": 10.267, "b": 3.614, "c": 11.965}, "sites": [["Ca", "4c", 0.2514, 0.25, 0.1394], ["La", "4c", 0.0643, 0.25, 0.8767], ["La", "4c", 0.1046, 0.25, 0.3914], ["O", "4c", 0.0587, 0.25, 0.5937], ["O", "4c", 0.2668, 0.25, 0.7946], ["O", "4c", 0.3358, 0.25, 0.504], ["O", "4c", 0.5389, 0.25, 0.302]], "relaxed_in": "r²SCAN", "starting_structure": "a guess, made by putting other elements into a known structure and scaling its cell"}, "ground_state": {"method": "r²SCAN", "program": "our DFT code", "energy_above_hull_meV_per_atom": 131, "magnetic_order": "none"}, "notes_on_the_results": {"notes": ["No conductivity was calculated, since the Boltzmann equation needs every phonon to be real.", "There are imaginary modes at 4 of the 8 wavevectors that were calculated. The lowest calculated mode is 51i cm⁻¹ at Γ. It has 91% of its kinetic energy on Ca, and moves the atoms mostly along b. Ca moves furthest. So the crystal would distort at 0 K, unless zero-point motion prevents it. Heat can make such a structure stable, which harmonic phonons can't show.", "The remaining notes are on the crystal's structure and ground state.", "The crystal's relaxation moved far from the starting structure."]}, "run_times": {"this_property": ["Our DFT code, r²SCAN single point (28 atoms, 48 k-points): 38 s on 4 vCPUs (AMD EPYC).", "Our DFT code, r²SCAN single point, 114 runs: from 19 s (28 atoms, 48 k-points) to 86 s (56 atoms, 24 k-points) on 16 vCPUs (AMD EPYC), summing to 84 min.", "Our DFT code, r²SCAN DFPT permittivity and Born charges with their ground state (28 atoms, 24 k-points, further k-points of its own for the field's response): 25 s on 16 vCPUs (AMD EPYC).", "phonopy, phonon spectrum and thermal properties from given force constants (28 atoms): 13 s on 4 vCPUs (Intel Xeon).", "phonopy, phonon density of states from given force constants (28 atoms): 2 s on 4 vCPUs (Intel Xeon).", "Together these used 23 vCPU-hours."]}}